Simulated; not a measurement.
{"formula": "FrLiZnS2", "space_group": "I-4m2", "property": "band gap", "method": {"name": "HSE06, without phonons or spin–orbit coupling, but for the values that name the coupling", "program": "dft", "known_error": "In our tests on 150 semiconductors to which it gave 1 to 4 eV, HSE06 missed the measured gap by 0.3 eV on average, and was up to about 1 eV too narrow in ionic ones."}, "notes": ["The change that spin–orbit coupling makes to the gap is from HSE06 made self-consistent with it.", "In our tests on 16 gaps under 4 eV, HSE06 with the coupling was 0.2 eV narrower than measured on average, and it can be 1 eV narrower in an ionic crystal.", "The remaining notes are on the crystal's structure and ground state.", "Nearly all the compounds of Fr from which the hull is built are copies of like elements' compounds, so a missing competing phase is likelier than usual."], "structure": {"cell": {"a": 4.074, "c": 14.397}, "sites": [["Fr", "2a", 0, 0, 0], ["Li", "2c", 0, 0.5, 0.25], ["Zn", "2d", 0, 0.5, 0.75], ["S", "4e", 0, 0, 0.3389]], "relaxed_in": "r²SCAN", "starting_structure": "a guess, made by putting other elements into another crystal's structure, with its cell estimated from like compounds, by learned potentials and a fit to DFT's volumes"}, "values": {"band_gap_eV": 3.44, "gap_type": "direct", "valence_top_at": "Γ", "conduction_bottom_at": "Γ", "least_direct_gap_eV": 3.44, "band_gap_with_spin_orbit_eV": 3.35, "least_direct_gap_with_spin_orbit_eV": 3.35}, "ground_state": {"method": "r²SCAN", "program": "dft", "energy_above_hull_meV_per_atom": 0, "band_gap_eV": 2.91, "band_gap_with_spin_orbit_eV": 2.84, "magnetic_order": "none"}, "run_times": {"this_property": ["HSE06 single point, 2 runs (5 atoms): 6 s (32 k-points) and 12 s (72 k-points) on 16 vCPUs (Intel Xeon).", "HSE06+SOC single point (5 atoms, 32 k-points): 92 s on 16 vCPUs (Intel Xeon).", "Together these used 29 vCPU-minutes."]}}